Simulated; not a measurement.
{"formula": "FrRbSeO3", "space_group": "P-3m1", "property": "effective masses", "method": {"name": "r²SCAN without spin–orbit coupling or phonons, as the bare bands' conductivity masses, averaged over each edge's carriers at 300 K", "program": "The DFT code and BoltzTraP2 26.3.1"}, "notes": ["A carrier's mass is the harmonic mean over directions.", "The distance to the next band is the least at one k-point, among the states within 0.1 eV of the edge.", "Spin–orbit coupling on its heavy atoms can change the masses markedly.", "The remaining notes are on the crystal's structure and ground state.", "Nearly all the compounds of Fr from which the hull is built are copies of like elements' compounds, so a missing competing phase is likelier than usual.", "The gap in r²SCAN is typically 20 to 30% too narrow, by our tests."], "caution": "Some of these results are doubtful; see the notes after them.", "values": {"electron_mass_mₑ": 2.0, "electron_masses_by_direction_mₑ": {"in the ab plane": 1.7, "along c": 3.1}, "electron_density_of_states_mass_mₑ": 3.1, "effective_density_of_conduction_states_at_300_K_per_cm3": 1.4e+20, "conduction_bottom_at": "K", "distance_to_the_next_conduction_band_eV": 0.19, "hole_mass_mₑ": 3.3, "hole_masses_by_direction_mₑ": {"in the ab plane": 11, "along c": 1.4}, "hole_density_of_states_mass_mₑ": 7.8, "effective_density_of_valence_states_at_300_K_per_cm3": 5.5e+20, "valence_top_at": "L", "distance_to_the_next_valence_band_eV": 0.0}, "structure": {"cell": {"a": 6.483, "c": 7.696}, "sites": [["Fr", "2d", "1/3", "2/3", 0.158], ["Rb", "1a", 0, 0, 0], ["Rb", "1b", 0, 0, 0.5], ["Se", "2d", "1/3", "2/3", 0.6719], ["O", "6i", 0.1959, 0.8041, 0.7643]], "relaxed_in": "r²SCAN", "starting_structure": "a guess, made by putting other elements into another crystal's structure, with its cell estimated from like compounds, by learned potentials and a fit to DFT's volumes"}, "ground_state": {"method": "r²SCAN", "program": "dft", "energy_above_hull_meV_per_atom": 0, "magnetic_order": "none"}, "notes_on_the_results": {"on_the_method": {"known_error": "We have no test on bands as narrow as its holes', whose masses depend strongly on the functional, and whose real carriers often hop as small polarons, while in our tests the electrons' masses of 12 semiconductors were 8% off HSE06's."}}, "run_times": {"this_property": ["r²SCAN single point with band energies, 2 runs (12 atoms, 36 k-points): 19 s (bands at 31 k-points) and 33 s (bands at 65 k-points) on 4 vCPUs (Intel Xeon).", "r²SCAN single point with band energies, 3 runs (12 atoms, 36 k-points): from 18 s to 26 s (both of those: bands at 320 k-points) on 16 vCPUs, summing to 65 s.", "BoltzTraP2, band interpolation and Boltzmann transport (12 atoms, 4 bands, 248 irreducible k-points): 5 s on 4 vCPUs (AMD EPYC).", "Together these used 21 vCPU-minutes."]}}